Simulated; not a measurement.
{"formula": "Na6Ca3P4S16", "space_group": "R3m", "property": "Bader charges", "method": {"name": "r²SCAN, with Bader's analysis of the density", "program": "our DFT code", "known_error": "In our tests on over 100 crystals, our DFT code's and VASP's mean charges of an element differed by 0.01 e in the median, and by about 0.3 e at most, in perchlorates, where our DFT code's match a calculation with all the electrons."}, "notes": ["A Bader charge is not an oxidation state: in a salt it's usually smaller, and in an alloy it also counts how the atoms share the space.", "Our own script averages the atoms' charges, and gives any maximum of the density on a bond between two like atoms of a non-metal or metalloid to those atoms.", "The remaining notes are on the crystal's structure and ground state.", "The gap in r²SCAN is typically 20 to 30% too narrow, by our tests."], "structure": {"cell": {"a": 19.101, "c": 6.055}, "sites": [["Na", "18c", 0.0222, 0.2394, 0], ["Ca", "9b", 0.2489, 0.7511, 0.1278], ["P", "3a", 0, 0, 0.8534], ["P", "9b", 0.1608, 0.8392, 0.4354], ["S", "3a", 0, 0, 0.5092], ["S", "9b", 0.0995, 0.9005, 0.3703], ["S", "9b", 0.1722, 0.8278, 0.7689], ["S", "9b", 0.2738, 0.7262, 0.6126], ["S", "18c", 0.0995, 0.3717, 0.2894]], "relaxed_in": "r²SCAN", "starting_structure": "a guess, made by putting other elements into another crystal's structure, and relaxing or resizing it with learned potentials"}, "values": {"mean_charges_e": {"Na": 0.87, "Ca": 1.56, "P": 1.51, "S": -1.0}, "mean_basin_volumes_Å3": {"Na": 9.7, "Ca": 14.3, "P": 10.3, "S": 31.0}}, "ground_state": {"method": "r²SCAN", "program": "our DFT code", "energy_above_hull_meV_per_atom": 0, "magnetic_order": "none"}, "run_times": {"this_property": ["Our DFT code, r²SCAN single point with Bader charges (29 atoms, 64 k-points): 28 s on 16 vCPUs (Intel Xeon)."]}}